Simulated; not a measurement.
{"subject": "Segregation of H to the Σ9 (114)[1-10] symmetric tilt boundary of W (bcc)", "series": ["Guests at the Σ9 (114)[1-10] symmetric tilt boundary of W (bcc), in which the guest changes", "H at the grain boundaries of W (bcc), in which the boundary changes", "H at the Σ9 (114)[1-10] symmetric tilt boundary of bcc metals, in which the host changes"], "method": "Plane-wave PAW r²SCAN, at a cutoff of 510 eV, with no spin–orbit coupling, zero-point energy or entropy. The periodic cell has 136 sites and one guest for every 0.85 nm² of the boundary, 9.0 Å from its images. Its size is fixed, and its second boundary, whose atoms are held, is 13.0 Å away. The learned potential PET-MAD proposed forms at the boundary from 68 starts. r²SCAN relaxed 7 of those forms, mostly the likeliest to be lowest. The perfect crystal, in a cell of 128 sites, was searched likewise. The starts had the guest both on sites and in holes, and an atom that it replaces goes to the perfect crystal. A guest beside a vacancy wasn't tried, and a large one may lie lower there. Relaxations ran to 0.015 eV/Å, looser than the program's default, on 4 k-points with a Gaussian smearing of 0.25 eV. Each energy is a single point on 24 k-points, at a smearing of 0.15 eV, with a search for lower electronic states, extrapolated to no smearing. In those the program solves a few k-points and interpolates to the rest, which isn't its default, and the search's trials take a coarser mesh. The other cells' meshes are about as dense. The other methods are such single points on r²SCAN's lowest structures, scaled to their own volume of W: PBEsol (480 eV, lengths × 0.9952) and RPBE (480 eV, lengths × 1.0091). Neighbours are an element's atoms up to 1.25 times as far as its nearest. A segregation energy is a form's energy less that of the guest's lowest form in the perfect crystal, so a negative one means that the boundary binds it. Whether the guest would dissolve or precipitate isn't tested.", "known_errors": "In our tests on 14 cases in metals, twice the area moved the lowest segregation energy by 0.04 eV on average (6% of the mean size, and at most 0.20 eV), and the change in the work of separation by 0.05 eV on average (5% of the mean size, and at most 0.39 eV). Harder searches on other potentials found a form over 0.05 eV lower, in the bulk or at the boundary, in none of 40 random cases, and on the faces in 1 of 40.", "lab_check": "This sort missed its lab check, of segregation energies in metals. Differences between guests' enthalpies in one metal were off by 0.43 eV, or 139% of their measured size. The median of three of our higher-energy boundaries stood for a polycrystal. Ours is the lowest site's energy at 0 K, while a measurement is made hot, and averages over many sites.", "clean_boundary": {"method": "r²SCAN", "crystal": "bcc", "sigma": 9, "disorientation_deg": 38.94, "energy_J_m2": 2.654, "excess_volume_A": 0.35, "work_of_separation_J_m2": 5.47, "roomiest_hole_radius_A": 2.22, "roomiest_hole_radius_in_the_bulk_A": 1.77, "repeat_in_coincidence_cells": 1, "found_by": "A search of 4,197 trials on interatomic potentials, ranked by the learned PET-MAD, varied the grains' slide, the boundary's number of atoms and its repeat, at the crystal's composition. r²SCAN relaxed the lowest candidates, and this is the lowest of those that ended soundly, or the simplest that ties with it."}, "in_the_perfect_crystal": [{"form": "interstitial", "r²SCAN": {"nearest_site_of_the_clean_cell_A": 1.77, "guest_to_neighbours_A": {"W": [1.83, 1.83, 1.83, 1.83]}, "guest_Voronoi_volume_A3": 8.8, "largest_move_of_the_host_A": 0.06, "guest_Bader_charge_e": -0.59}}], "at_the_boundary": [{"form": "interstitial, on the plane", "such_places_per_nm2": 4.69, "r²SCAN": {"nearest_site_of_the_clean_cell_A": 1.96, "guest_to_neighbours_A": {"W": [1.96, 2.01, 2.14, 2.16]}, "guest_Voronoi_volume_A3": 10.8, "largest_move_of_the_host_A": 0.05, "guest_Bader_charge_e": -0.44, "segregation_energy_eV": -1.07}}, {"form": "interstitial, 1.2 Å from the plane", "such_places_per_nm2": 9.39, "r²SCAN": {"nearest_site_of_the_clean_cell_A": 1.9, "guest_to_neighbours_A": {"W": [1.93, 1.94, 2.02, 2.05]}, "guest_Voronoi_volume_A3": 11.5, "largest_move_of_the_host_A": 0.11, "guest_Bader_charge_e": -0.51, "segregation_energy_eV": -1.0}}, {"form": "interstitial, 0.8 Å from the plane", "such_places_per_nm2": 9.39, "r²SCAN": {"nearest_site_of_the_clean_cell_A": 1.76, "guest_to_neighbours_A": {"W": [1.91, 1.92, 1.93, 2.05]}, "guest_Voronoi_volume_A3": 11.3, "largest_move_of_the_host_A": 0.17, "guest_Bader_charge_e": -0.51, "segregation_energy_eV": -0.97}}, {"form": "interstitial, 1.7 Å from the plane", "such_places_per_nm2": 4.69, "r²SCAN": {"nearest_site_of_the_clean_cell_A": 1.94, "guest_to_neighbours_A": {"W": [1.99, 2.04, 2.06, 2.2, 2.47]}, "guest_Voronoi_volume_A3": 10.8, "largest_move_of_the_host_A": 0.09, "guest_Bader_charge_e": -0.45, "segregation_energy_eV": -0.94}}, {"form": "in place of W, 0.3 Å from the plane (the tightest site)", "such_places_per_nm2": 4.69, "r²SCAN": {"site_without_the_guest": {"neighbours": "11 W at a mean 2.80 Å", "Voronoi_volume_A3": 15.6}, "guest_off_that_site_A": 1.29, "guest_to_neighbours_A": {"W": [1.93, 1.99, 2.03, 2.37]}, "guest_Voronoi_volume_A3": 13.2, "largest_move_of_the_host_A": 0.21, "guest_Bader_charge_e": -0.48, "segregation_energy_eV": 0.92}}], "lowest_form": {"segregation_energy_eV": {"r²SCAN": -1.07, "PBEsol": -1.12, "RPBE": -1.02}, "agreement": "The methods agree on the sign. In r²SCAN, PBEsol and RPBE the boundary binds the guest. They span 0.10 eV, or 9% of the largest."}, "cohesion": {"method": "The cell is parted at the weakest cut that was found for the clean boundary (others may be as weak) by 13 Å of vacuum, with a dipole correction, and relaxed. The change in the work of separation is the guest's energy on the faces less that in its lowest form at the boundary (Rice and Wang's measure), so a positive one strengthens it and a negative one embrittles it. This is ideal brittle parting, with no plasticity, and it matters only as far as the guest gathers there. r²SCAN relaxed 3 of the potential's forms on the faces.", "lab_check": "This sort passed its lab check, of the sign of a guest's effect on cohesion in metals. Most of those measurements are loose, and the size of the change is unchecked.", "with_the_guest_in_its_lowest_form_on_or_just_under_either_face": {"form": "added, 1.1 Å beyond the outermost plane of a face", "r²SCAN": {"guest_to_neighbours_A": {"W": [1.9, 1.9]}, "largest_move_of_the_host_A": 0.07, "guest_Bader_charge_e": -0.48, "change_in_work_function_eV": -0.02, "segregation_energy_eV": -1.98}, "change_in_work_of_separation_eV_per_guest": {"r²SCAN": -0.91, "PBEsol": -0.71, "RPBE": -0.87}, "at_this_coverage": {"r²SCAN": {"J_m2": -0.17, "percent_of_the_clean_work": -3.1}}, "agreement": "The methods agree on the sign. In r²SCAN, PBEsol and RPBE it lowers the work of separation of the boundary. They span 0.20 eV, or 22% of the largest."}, "with_the_guest_left_where_that_cut_finds_it": "the same form"}, "structure": {"about": "The lowest form at the boundary, relaxed in r²SCAN, in Å, from the guest outwards. The boundary is normal to z.", "cell": [[8.963, 0.0, 0.0], [0.0, 9.507, 0.0], [0.0, 0.0, 26.092]], "atoms": "H 0.00 0.00 0.00; W 0.27 1.95 0.00; W -1.99 -0.16 0.29; W 0.27 0.33 2.09; W 0.26 0.40 -2.11; W 2.53 -0.14 0.33; W 0.26 -2.20 -1.37; W 0.26 -2.27 1.39; W -1.98 -2.82 -0.01; W -1.98 2.49 1.39; W -1.98 2.56 -1.37; W 2.50 -2.80 -0.01; W -1.98 -1.66 -2.76; W 2.51 2.48 1.39; W 2.50 2.56 -1.37; W -1.98 -1.73 2.81; W 2.50 -1.65 -2.76; W 0.26 3.02 2.81; W 2.51 -1.73 2.81; W -1.98 0.97 -3.52; W 0.26 3.10 -2.76; W -1.98 0.89 3.55; W 2.50 0.97 -3.52; W 2.51 0.89 3.55; W 0.26 -1.13 -4.29; W 0.26 -1.21 4.32; W 0.27 4.61 0.30; W -4.21 1.95 0.00; W -4.22 0.33 2.06; W -4.22 0.39 -2.09; W -4.22 -2.19 -1.37; W -4.22 -2.27 1.39; W 0.26 -3.79 -3.52; W -1.98 -4.36 -2.08; W 0.27 1.42 5.04; W 0.26 -3.87 3.55; W 0.26 1.51 -5.03; W -1.98 -4.43 2.06; W 2.50 -4.36 -2.08; W 2.50 -4.43 2.06; W -4.22 3.02 2.81; W -4.22 3.10 -2.75; W -1.98 3.55 4.31; W -1.98 3.63 -4.29; W -4.22 -1.12 -4.29; W 2.51 3.55 4.31; W -1.98 -0.61 -5.76; W 2.50 3.63 -4.28; W -4.22 -1.21 4.31; W -1.98 -0.69 5.79; W -4.22 4.61 0.30; W -1.98 -3.25 -5.03; W 2.50 -0.61 -5.76; W 2.51 -0.69 5.79; W -1.98 -3.33 5.04; W 2.50 -3.25 -5.03; W 2.51 -3.33 5.04; W -4.22 -3.79 -3.52; W -4.22 1.42 5.04; W -4.22 -3.87 3.55; W -4.22 1.51 -5.03; W 0.26 -2.72 -6.51; W 0.26 4.06 5.79; W 0.26 4.14 -5.76; W -1.98 2.03 -6.51; W -1.98 1.95 6.54; W 0.26 -2.81 6.54; W 2.50 2.03 -6.51; W 0.26 -0.08 -7.26; W 2.50 1.95 6.54; W 0.26 -0.16 7.29; W -4.22 -2.72 -6.51; W -4.22 4.06 5.79; W -4.22 4.14 -5.76; W -4.22 -2.81 6.54; W 0.26 2.47 8.02; W -4.22 -0.08 -7.26; W 0.26 2.56 -8.01; W -4.22 -0.16 7.29; W -1.98 -2.20 -8.01; W -1.98 -2.28 8.03; W 2.50 -2.20 -8.01; W 2.50 -2.28 8.03; W -1.98 4.59 7.29; W -1.98 4.67 -7.26; W -1.98 0.43 -8.74; W 2.50 4.59 7.29; W 2.50 4.67 -7.26; W -1.98 0.35 8.76; W 2.50 0.43 -8.74; W 2.50 0.35 8.76; W -4.22 2.47 8.02; W -4.22 2.56 -8.01; W 0.26 -1.66 -9.50; W 0.26 -1.74 9.53; W 0.26 -4.32 -8.74; W 0.26 -4.41 8.76; W -1.98 3.09 -9.50; W -1.98 3.01 9.53; W 0.26 0.96 -10.24; W 2.50 3.09 -9.50; W 2.50 3.01 9.53; W 0.26 0.88 10.30; W -4.22 -1.66 -9.50; W -4.22 -1.74 9.53; W -4.22 -4.32 -8.74; W -4.22 -4.41 8.76; W -1.98 -3.79 -10.24; W -4.22 0.96 -10.24; W -4.22 0.88 10.30; W -1.98 -3.88 10.30; W 2.50 -3.79 -10.24; W -1.98 -1.17 10.97; W -1.98 -1.10 -10.99; W 2.50 -3.88 10.30; W 2.50 -1.17 10.97; W 2.50 -1.10 -10.99; W 0.26 3.59 10.97; W 0.26 3.65 -10.99; W -1.98 1.50 -11.66; W -1.98 1.41 11.68; W 2.50 1.50 -11.66; W 2.50 1.41 11.68; W 0.26 -3.26 -11.66; W 0.26 -3.34 11.68; W -4.22 3.59 10.97; W -4.22 3.65 -10.99; W 0.26 -0.64 -12.75; W -4.22 -3.26 -11.66; W -4.22 -3.34 11.68; W 0.26 2.03 13.04; W -4.22 -0.64 -12.75; W -1.98 -2.72 13.04; W -1.98 4.12 -12.75; W 2.50 -2.72 13.04; W 2.50 4.12 -12.75; W -4.22 2.03 13.04"}, "run_times": ["relaxations with the learned potential PET-MAD, which propose the guest's sites, 4 runs (128 to 136 atoms): 104 to 326 s each on 16 vCPUs (AMD EPYC).", "r²SCAN relaxation, 12 runs (128 to 137 atoms): 126 to 933 s each on 8 vCPUs (AMD EPYC, Intel Xeon).", "r²SCAN single point, with a search for lower electronic states, in the DFT code, 2 runs (128 to 129 atoms): 486 to 522 s each on 16 vCPUs (AMD EPYC, Intel Xeon).", "PBEsol stresses of the perfect crystal, for its lattice, in the DFT code (1 atoms): 4 s on 16 vCPUs (AMD EPYC).", "PBEsol single point, with a search for lower electronic states, in the DFT code, 5 runs (129 to 137 atoms): 15 to 51 s each on one H100.", "PBEsol single point, with a search for lower electronic states, in the DFT code (128 atoms): 142 s on 16 vCPUs (Intel Xeon).", "RPBE stresses of the perfect crystal, for its lattice, in the DFT code (1 atoms): 5 s on 16 vCPUs (AMD EPYC).", "RPBE single point, with a search for lower electronic states, in the DFT code, 6 runs (128 to 137 atoms): 15 to 42 s each on one H100.", "r²SCAN single point, with a search for lower electronic states, in the DFT code, 2 runs (136 atoms): 59 to 91 s each on one H200.", "r²SCAN single point, with a search for lower electronic states, in the DFT code, 6 runs (136 to 137 atoms): 45 to 113 s each on one H100.", "r²SCAN relaxation (136 atoms): 17 s on one H200.", "r²SCAN relaxation, 4 runs (136 to 137 atoms): 19 to 24 s each on one H100."]}